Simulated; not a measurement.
{"formula": "K4Tc2OCl10", "space_group": "I4/mmm", "property": "magnetic ground state among collinear orders", "method": {"name": "r²SCAN+rVV10", "program": "dft", "known_error": "On insulators without a U in our tests, it told rightly whether a magnet has a net moment or is an antiferromagnet in 124 of 135, missed measured ordered moments by 0.4 μB on average, and gave an order to 9 of 22 that really have none. Its competing phases and elements may have used any of our builds. Put on one zero, their energies agreed within 0.13 meV per atom in nine of ten, but about one magnetic run in fifty ended in another state."}, "notes": ["The moments are spins alone, and a site's is that within a sphere whose radius is about 0.4 of its atom's shortest bond. That holds only a third to three quarters of a 4d or 5d ion's spin.", "A label such as Cl1 counts that element's sites, in the structure's order.", "Without a U, the gap in r²SCAN+rVV10 of a compound with moments on an open d shell can be several times too narrow."], "caution": "Some of these results are doubtful; see the notes after them.", "structure": {"cell": {"a": 6.944, "c": 17.598}, "sites": [["K", "4c", 0, 0.5, 0], ["K", "4d", 0, 0.5, 0.25], ["Tc", "4e", 0, 0, 0.1063], ["O", "2a", 0, 0, 0], ["Cl", "4e", 0, 0, 0.2423], ["Cl", "16m", 0.2424, 0.2424, 0.1121]], "relaxed_in": "r²SCAN+rVV10", "starting_structure": "a guess, made by putting other elements into another crystal's structure, and relaxing or resizing it with learned potentials"}, "values": {"magnetic_order": "antiferromagnetic", "kind_of_order_is_decided_in_this_method": false, "net_moment_μB_per_formula_unit": 0.0, "site_moments_μB": {"Tc": [1.37, -1.37], "Cl1": [0.03, -0.03]}, "list_of_orders": [{"order": "the ground state's order (spins opposed in all of the Tc–Tc pairs at 3.87 Å, all at 6.92 Å and half at 7.00 Å)", "energy_meV_per_magnetic_atom": -216}, {"order": "spins opposed in all of the Tc–Tc pairs at 3.87 Å, half at 6.92 Å and half at 7.00 Å", "energy_meV_per_magnetic_atom": -214}, {"order": "spins opposed in all of the Tc–Tc pairs at 3.87 Å, none at 6.92 Å and all at 7.00 Å", "energy_meV_per_magnetic_atom": -212}, {"order": "spins opposed in all of the Tc–Tc pairs at 3.87 Å, none at 6.92 Å and none at 7.00 Å", "energy_meV_per_magnetic_atom": -210}, {"order": "parallel spins", "energy_meV_per_magnetic_atom": 0}]}, "ground_state": {"method": "r²SCAN+rVV10", "program": "dft", "energy_above_hull_meV_per_atom": 4}, "notes_on_the_results": {"notes": ["By their coarse meshes of k-points, the list's energies can be several meV off.", "Spins are opposed in all of the Tc–Tc pairs at 3.74 Å. The pairs that O bridges at over 140° are Tc–O–Tc at 3.74 Å (180°), all opposed.", "This is the lowest state found from nine collinear starts. The list's distances and energies, per Tc, are from rougher runs with fewer k-points, on the structure relaxed from parallel spins. With the two compared states relaxed and with the full k-points, this state lies 263 meV per Tc below parallel spins. The list leaves out further states, from −6.8 up.", "This order drops a symmetry axis through the Tc ions, whose partly filled d level can then take a filling of its orbitals that parallel spins may have missed. So its difference from parallel spins may not be a coupling of the spins, and the order is in doubt."]}}